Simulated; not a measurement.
{"series": "Adsorption of GeH4 on bixbyite In₂O₃(111)", "what_changes": "how the surface is ended", "about": "These values are gathered from the members' own records, and the series may have further members that aren't given here. A pair of members is compared in the methods that have both. The methods disagree on it if two put it in opposite orders, each by more than any stated margin, and it's otherwise too close to tell if one is within that margin. Signs are counted likewise. A percentage is null where the mean size is within the margin. Agreement between methods doesn't show that they're right.", "quantities": [{"quantity": "adsorption energy, in eV", "methods_and_checks": ["Plane-wave PAW DFT, with one adsorbate in a periodic slab's cell. A learned potential proposed the poses, r²SCAN+rVV10 relaxed the best, and the other functionals took its lowest structure, which they relaxed again on metals and left as it was elsewhere, so another form may be lower in them. Each value is for the lowest structure found in which the adsorbate stays whole, counted from the clean slab and the free adsorbate, and is negative for binding. A member that reacted in every start, or in effect in its lowest structure, is missing. Reactions weren't searched for and no barrier was calculated, so a member with no remark on a lower product may be only metastable too. Members can also differ in their cell, as each one's coverage shows, and unlike surfaces in their slab's thickness and in how fully they're ended."], "members": [{"member": "bare bixbyite In₂O₃(111)", "note": "0.6 per nm²; no bond to the surface; the search also met a lower product of a reaction, at -0.68 eV in r²SCAN+rVV10; that product may have a partly filled band, so its energy may depend more than usual on the coverage; its class is unchecked against measurements; its own record has a doubt", "r²SCAN+rVV10": -0.47, "rev-vdW-DF2": -0.33, "RPBE-D3": -0.27, "HSE06-D3": -0.5, "ωB97M-V": -0.46}, {"member": "fluorinated bixbyite In₂O₃(111), with 3.4 bridging F per nm²", "note": "0.6 per nm²; no bond to the surface; the search also met a lower product of a reaction, at -0.58 eV in r²SCAN+rVV10; that product may have a partly filled band, so its energy may depend more than usual on the coverage; its class is unchecked against measurements; its own record has a doubt", "r²SCAN+rVV10": -0.51, "rev-vdW-DF2": -0.39, "RPBE-D3": -0.32, "HSE06-D3": -0.55, "ωB97M-V": -0.5}, {"member": "hydroxylated bixbyite In₂O₃(111), with 3.4 bridging OH per nm²", "note": "0.6 per nm²; no bond to the surface; its class is unchecked against measurements", "r²SCAN+rVV10": -0.41, "rev-vdW-DF2": -0.3, "RPBE-D3": -0.26, "HSE06-D3": -0.47, "ωB97M-V": -0.42}], "agreement": {"margin": 0.05, "all methods": {"on_each_member's_sign": {"agree": 3, "disagree": 0}, "on_each_pair's_order": {"agree": 1, "disagree": 0, "too_close_to_tell": 2}}, "rev-vdW-DF2 against r²SCAN+rVV10": {"on_each_member's_sign": {"agree": 3, "disagree": 0}, "on_each_pair's_order": {"agree": 1, "disagree": 0, "too_close_to_tell": 2}, "mean_difference": 0.123, "mean_absolute_difference_as_percent_of_the_mean_size": 26.6, "mean_absolute_difference_in_changes_between_members_as_percent_of_their_mean_size": 30.0}, "RPBE-D3 against r²SCAN+rVV10": {"on_each_member's_sign": {"agree": 3, "disagree": 0}, "on_each_pair's_order": {"agree": 1, "disagree": 0, "too_close_to_tell": 2}, "mean_difference": 0.18, "mean_absolute_difference_as_percent_of_the_mean_size": 38.8, "mean_absolute_difference_in_changes_between_members_as_percent_of_their_mean_size": 50.0}, "HSE06-D3 against r²SCAN+rVV10": {"on_each_member's_sign": {"agree": 3, "disagree": 0}, "on_each_pair's_order": {"agree": 1, "disagree": 0, "too_close_to_tell": 2}, "mean_difference": -0.0433, "mean_absolute_difference_as_percent_of_the_mean_size": 9.4, "mean_absolute_difference_in_changes_between_members_as_percent_of_their_mean_size": 30.0}, "ωB97M-V against r²SCAN+rVV10": {"on_each_member's_sign": {"agree": 3, "disagree": 0}, "on_each_pair's_order": {"agree": 1, "disagree": 0, "too_close_to_tell": 2}, "mean_difference": 0.00333, "mean_absolute_difference_as_percent_of_the_mean_size": 2.2, "mean_absolute_difference_in_changes_between_members_as_percent_of_their_mean_size": 20.0}}}]}